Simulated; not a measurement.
{"formula": "Fr4Rb3F8", "space_group": "C2/m", "property": "orbital make-up of the electronic states", "method": {"name": "r²SCAN, with Löwdin's projections of the states", "program": "our DFT code", "known_error": "In our tests on 61 crystals, our DFT code and VASP agreed within 0.05 eV on a centre and 1 point on a share nine times in ten, but another choice of orbitals often changes a share by 10 to 60% of itself, and typically moves a centre by 0.1 eV, or by 0.3 for an early metal's d and 0.7 for a metal's p."}, "notes": ["Our DFT code projects the states on free atoms' orbitals, made orthogonal by Löwdin's method, and our own script averages over energy, so counts and shares are approximate.", "A shell's centre is the mean energy of the middle 80% of its filled states, over all its element's atoms, and its marks are the means around their 10% and 90% points. Its count includes its share of the bonds, so a formally empty shell has one too.", "What a shell has below the lowest energy that is counted, as in the 2s bands of N, O and F, is left out, so its count can be short.", "Energies are from the Fermi level, and states are counted down to −12 eV, or −17 for Rb 4p. A shell may have gaps between its marks, so its centre is a mean and needn't be a level. Weight in a distant band can pull a mark far out, and the centre too.", "Densities of states are of both spins, and are converged to about 5%, except beside narrow peaks and in dips. Those at the Fermi level are averaged over about 0.1 eV, so beside a steep edge they take in its tail.", "The empty d shells of Fr and Rb aren't projected on, though those of Ca, Sr and Ba are. So the other atoms' figures take in part of that weight, and can read up to about a fifth higher than they would beside one of those three.", "The rest of the states lies in shells that aren't named, such as most elements' outer s, or in no orbital, as between the atoms. Most metals' empty p shells aren't projected on, so their neighbours' counts and shares take in part of that weight.", "These states are calculated without spin–orbit coupling, which would split Rb 4p.", "The remaining notes are on the crystal's structure and ground state.", "Nearly all the compounds of Fr from which the hull is built are copies of like elements' compounds, so a missing competing phase is likelier than usual.", "Without a U, r²SCAN can turn an insulating oxide or halide with moments into a metal.", "r²SCAN can give a metal moments that are too large, or that the real one lacks, and can choose the wrong order."], "caution": "The crystal's structure or ground state is in some doubt; see the notes after the results.", "structure": {"cell": {"a": 11.992, "b": 12.025, "c": 8.383, "beta": 135.75}, "sites": [["Fr", "2a", 0, 0, 0], ["Fr", "2d", 0, 0.5, 0.5], ["Fr", "4e", 0.25, 0.25, 0], ["Rb", "2b", 0, 0.5, 0], ["Rb", "4f", 0.25, 0.25, 0.5], ["F", "4g", 0, 0.2559, 0], ["F", "4h", 0, 0.2567, 0.5], ["F", "4i", 0.2779, 0, 0.0306], ["F", "4i", 0.2759, 0, 0.5195]], "relaxed_in": "r²SCAN", "starting_structure": "a guess, made by putting other elements into another crystal's structure, with its cell estimated from like compounds, by learned potentials and a fit to DFT's volumes"}, "values": {"filled_shells": {"Rb 4p": {"electrons_per_atom": 6.0, "centre_eV": -8.16, "lower_mark_eV": -8.4, "upper_mark_eV": -7.8}, "F 2p": {"electrons_per_atom": 5.8, "centre_eV": -0.9, "lower_mark_eV": -1.9, "upper_mark_eV": -0.4}}, "states_at_the_fermi_level_per_eV_per_atom": 0.63, "mean_states_per_eV_per_atom_in_ranges_from_the_fermi_level": {"−1.5 to 0 eV": 2.03, "−0.3 to 0 eV": 0.81, "0 to 0.3 eV": 0.21, "0 to 1.5 eV": 0.042}, "shares_at_the_fermi_level_percent": {"F 2p": 85, "the rest": 15}, "states_at_the_fermi_level_per_eV_per_atom_of_its_element": {"F 2p": 0.99}}, "ground_state": {"method": "r²SCAN", "program": "our DFT code", "energy_above_hull_meV_per_atom": 72, "magnetic_order": "ferromagnetic", "kind_of_order_is_decided_in_this_method": false}, "notes_on_the_results": {"notes": ["Within 1.5 eV of the Fermi level the density of states, per eV and atom and averaged over about 0.1 eV, is highest (4.15) at −0.90 eV. It stays above half of that from −1.18 to −0.53 eV. Within 1.5 eV of the Fermi level it is lowest (0.000) at the upper end of that range.", "The remaining notes are on the crystal's structure and ground state.", "The magnetic order is undecided, since the lowest states are too close to rank with confidence."]}, "run_times": {"this_property": ["Our DFT code, r²SCAN single point with density of states (15 atoms, 6×6×6 k-mesh, 11×11×11 k-mesh for the density of states, spin-polarised): 8.5 min on 16 vCPUs (Intel Xeon)."]}}